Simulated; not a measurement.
{"formula": "Cu5Ge4", "space_group": "C2", "property": "plasma frequency and Fermi velocity", "method": {"name": "r²SCAN", "program": "The DFT code and BoltzTraP2 26.3.1", "known_error": "In our tests on 28 metals, its plasma frequencies missed the measured ones by 13% in the median and were mostly too high, most of all in the magnets Fe and FeSn, at 1.7 and 2.6 times the measured."}, "notes": ["BoltzTraP2 interpolated the bands from 16858 irreducible k-points. The sums over the Fermi surface are at 300 K, without spin–orbit coupling. The plasma frequency is Drude's, unscreened. All electrons are taken to have one mean free path λ, which isn't calculated. Correlations that make electrons heavier are left out."], "structure": {"cell": {"a": 11.808, "b": 6.812, "c": 9.849, "beta": 90.34}, "sites": [["Cu", "2a", 0, 0, 0], ["Cu", "4c", 0.0011, 0.3313, 0.8742], ["Cu", "4c", 0.0031, 0.3363, 0.6228], ["Cu", "4c", 0.1638, 0.8417, 0.874], ["Cu", "4c", 0.1661, 0.8407, 0.623], ["Cu", "4c", 0.1694, 0.8318, 0.378], ["Cu", "4c", 0.166, 0.8374, 0.1262], ["Cu", "4c", 0.1686, 0.1717, 0.7493], ["Ge", "2a", 0, 0.6444, 0], ["Ge", "2b", 0, 0.6679, 0.5], ["Ge", "4c", 0.0096, 0.9905, 0.2673], ["Ge", "4c", 0.1536, 0.4942, 0.2508], ["Ge", "4c", 0.1652, 0.5272, 0.7503], ["Ge", "4c", 0.1677, 0.1711, 0.4819], ["Ge", "4c", 0.178, 0.1805, 0.0153]], "relaxed_in": "r²SCAN", "starting_structure": "a guess, made by putting other elements into another crystal's structure, and relaxing or resizing it with learned potentials"}, "values": {"plasma_frequency_eV": 5.33, "rms_fermi_velocity_1e5_m_per_s": 6.76, "resistivity_times_mean_free_path_1e-16_ohm_m2": 12.7, "lowest_plasma_frequency_eV": 4.73, "highest_plasma_frequency_eV": 5.74, "resistivity_times_mean_free_path_along_best_axis_1e-16_ohm_m2": 11.4, "resistivity_times_mean_free_path_along_worst_axis_1e-16_ohm_m2": 15.0}, "ground_state": {"method": "r²SCAN", "program": "dft", "energy_above_hull_meV_per_atom": 110, "magnetic_order": "none"}, "notes_on_the_results": {"notes": ["The plasma frequency is 5.74 eV at 6° from the normal to the bc plane, 5.48 along b and 4.73 at 6° from c, with a root mean square of 5.33. On their own k-mesh, these sums have 0.35 states per eV and atom at the Fermi level.", "The resistivity times λ is 11.4 × 10⁻¹⁶ Ω m² at 9° from the normal to the bc plane, 12.2 along b and 15.0 at 9° from c, with a harmonic mean of 12.7."]}, "run_times": {"this_property": ["r²SCAN single point with band energies, 74 runs (27 atoms, 120 k-points): from 1.8 min (bands at 320 k-points) to 10 min (bands at 425 k-points) on 16 vCPUs, summing to 4.6 h.", "BoltzTraP2, band interpolation and Boltzmann transport, 5 runs (27 atoms): from 5 s (9 bands, 53 irreducible k-points) to 57 s (10 bands, 2,974 irreducible k-points) on 4 vCPUs (AMD EPYC), summing to 84 s.", "BoltzTraP2, band interpolation and Boltzmann transport, 2 runs (27 atoms): 2.7 min (10 bands, 8,096 irreducible k-points) and 19 min (9 bands, 16,858 irreducible k-points) on 32 vCPUs.", "Together these used 86 vCPU-hours."]}}